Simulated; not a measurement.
{"formula": "KLaNb6Cl18", "space_group": "R3", "property": "Bader charges", "method": {"name": "r²SCAN+rVV10, with Bader's analysis of the density", "program": "our DFT code", "known_error": "In our tests on over 100 crystals, our DFT code's and VASP's mean charges of an element differed by 0.01 e in the median, and by about 0.3 e at most, in perchlorates, where our DFT code's match a calculation with all the electrons."}, "notes": ["Sites are numbered by element in the order of the structure's list, and are given only where an element's atoms differ by 0.05 e or more.", "A Bader charge is not an oxidation state: in a salt it's usually smaller, and in an alloy it also counts how the atoms share the space.", "Our own script averages the atoms' charges, and gives any maximum of the density on a bond between two like atoms of a non-metal or metalloid to those atoms.", "The remaining notes are on the crystal's structure and ground state.", "The gap of a halide in r²SCAN+rVV10 is typically 25 to 35% too narrow, by our tests."], "structure": {"cell": {"a": 9.301, "c": 25.739}, "sites": [["K", "3a", 0, 0, -0.0004], ["La", "3a", 0, 0, 0.2769], ["Nb", "9b", 0.0331, 0.1948, 0.8245], ["Nb", "9b", 0.1728, 0.701, 0.3992], ["Cl", "9b", 0.0398, 0.2637, 0.2166], ["Cl", "9b", 0.0403, 0.2298, 0.6691], ["Cl", "9b", 0.0648, 0.2464, 0.4454], ["Cl", "9b", 0.1109, 0.7111, 0.007], ["Cl", "9b", 0.1518, 0.7306, 0.7781], ["Cl", "9b", 0.1436, 0.7062, 0.5547]], "relaxed_in": "r²SCAN+rVV10", "starting_structure": "a guess, made by putting other elements into another crystal's structure, and relaxing or resizing it with learned potentials"}, "values": {"mean_charges_e": {"K": 0.9, "La": 2.13, "Nb": 1.39, "Cl": -0.63}, "charges_of_unlike_sites_e": {"Cl1": -0.68, "Cl2": -0.61, "Cl3": -0.58, "Cl4": -0.71, "Cl5": -0.6, "Cl6": -0.61}, "mean_basin_volumes_Å3": {"K": 22.5, "La": 20.8, "Nb": 13.7, "Cl": 27.7}}, "ground_state": {"method": "r²SCAN+rVV10", "program": "our DFT code", "energy_above_hull_meV_per_atom": 0, "magnetic_order": "none"}, "notes_on_the_results": {"notes": ["The basins leave out 3% of the cell, where the density is under 0.001 electrons per bohr³."]}, "run_times": {"this_property": ["Our DFT code, r²SCAN+rVV10 single point with Bader charges (26 atoms, 4×4×4 k-mesh): 49 s on 16 vCPUs (Intel Xeon)."]}}